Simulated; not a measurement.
{"formula": "Y4TiO4Se4", "space_group": "C2/m", "property": "infrared spectrum", "method": {"name": "r²SCAN, from the harmonic vibrations at Γ and the Born charges", "program": "dft", "known_error": "In our tests of r²SCAN on 200 measured infrared and Raman lines of 41 crystals, half of the frequencies were within 1.6% and nine in ten within 7%, soft ones worst, but no intensity was compared with a measurement."}, "notes": ["By symmetry, the optical modes are 12Ag + 6Bg, seen in Raman spectra alone; and 6Au + 12Bu, seen in infrared spectra alone.", "Only a few kinds of bond are examined in naming a mode's motion, so it may also stretch others.", "The lines are at their harmonic, transverse frequencies, and a negative one is imaginary. Stability away from Γ wasn't calculated. Intensities are areas, averaged over directions and for a mole of the formula as it's written. A relative one has the largest as 100, and is null where symmetry forbids the line. Brackets give the direction of the field that is absorbed. Only the main shares of the kinetic energy are given."], "caution": "Some of these results are doubtful; see the notes after them.", "values": {"infrared_active_lines": 18, "strongest_line_cm-1": null, "as_calculated_for_the_unstable_structure": {"strongest_line_cm-1": null, "its_intensity_km_per_mol": null, "total_intensity_km_per_mol": 12772, "highest_polar_longitudinal_frequency_cm-1": 640, "lines": [{"frequency_cm-1": -120, "symmetry": "Au (∥ b)", "relative_intensity": 100, "raman_active": false, "kinetic_energy": "Ti 81%, Se 19%"}, {"frequency_cm-1": 70, "symmetry": "Bg", "relative_intensity": null, "raman_active": true, "kinetic_energy": "Se 85%"}, {"frequency_cm-1": 77, "symmetry": "Bu (⊥ b)", "relative_intensity": 0, "raman_active": false, "kinetic_energy": "Se 45%, Y 35%, Ti 16%"}, {"frequency_cm-1": 86, "symmetry": "Au (∥ b)", "relative_intensity": 0, "raman_active": false, "kinetic_energy": "Se 80%"}, {"frequency_cm-1": 99, "symmetry": "Ag", "relative_intensity": null, "raman_active": true, "kinetic_energy": "Y 48%, Se 45%"}, {"frequency_cm-1": 102, "symmetry": "Bu (⊥ b)", "relative_intensity": 10, "raman_active": false, "kinetic_energy": "Se 72%, Y 24%"}, {"frequency_cm-1": 113, "symmetry": "Ag", "relative_intensity": null, "raman_active": true, "kinetic_energy": "Se 99%"}, {"frequency_cm-1": 114, "symmetry": "Bu (⊥ b)", "relative_intensity": 3, "raman_active": false, "kinetic_energy": "Y 57%, Se 37%"}, {"frequency_cm-1": 117, "symmetry": "Au (∥ b)", "relative_intensity": 17, "raman_active": false, "kinetic_energy": "Se 54%, Y 42%"}, {"frequency_cm-1": 117, "symmetry": "Bg", "relative_intensity": null, "raman_active": true, "kinetic_energy": "Y 78%, Se 18%"}, {"frequency_cm-1": 130, "symmetry": "Bg", "relative_intensity": null, "raman_active": true, "kinetic_energy": "Se 95%"}, {"frequency_cm-1": 133, "symmetry": "Ag", "relative_intensity": null, "raman_active": true, "kinetic_energy": "Y 60%, Se 39%"}, {"frequency_cm-1": 136, "symmetry": "Au (∥ b)", "relative_intensity": 0, "raman_active": false, "kinetic_energy": "Y 91%"}, {"frequency_cm-1": 137, "symmetry": "Bu (⊥ b)", "relative_intensity": 19, "raman_active": false, "kinetic_energy": "Se 68%, Y 31%"}, {"frequency_cm-1": 138, "symmetry": "Ag", "relative_intensity": null, "raman_active": true, "kinetic_energy": "Y 76%, Se 23%"}, {"frequency_cm-1": 152, "symmetry": "Bg", "relative_intensity": null, "raman_active": true, "kinetic_energy": "Y 97%"}, {"frequency_cm-1": 163, "symmetry": "Bu (⊥ b)", "relative_intensity": 23, "raman_active": false, "kinetic_energy": "Se 69%, Y 30%"}, {"frequency_cm-1": 169, "symmetry": "Ag", "relative_intensity": null, "raman_active": true, "kinetic_energy": "Se 96%"}, {"frequency_cm-1": 188, "symmetry": "Ag", "relative_intensity": null, "raman_active": true, "kinetic_energy": "Se 90%"}, {"frequency_cm-1": 218, "symmetry": "Bu (⊥ b)", "relative_intensity": 4, "raman_active": false, "kinetic_energy": "Y 82%"}, {"frequency_cm-1": 220, "symmetry": "Ag", "relative_intensity": null, "raman_active": true, "kinetic_energy": "Y 98%"}, {"frequency_cm-1": 236, "symmetry": "Ag", "relative_intensity": null, "raman_active": true, "kinetic_energy": "Y 94%"}, {"frequency_cm-1": 263, "symmetry": "Bu (⊥ b)", "relative_intensity": 1, "raman_active": false, "kinetic_energy": "Ti 62%", "motion": "shifts TiO₂ groups"}, {"frequency_cm-1": 300, "symmetry": "Bu (⊥ b)", "relative_intensity": 15, "raman_active": false, "kinetic_energy": "Ti 46%, O 34%", "motion": "shifts TiO₂ groups"}, {"frequency_cm-1": 353, "symmetry": "Bu (⊥ b)", "relative_intensity": 54, "raman_active": false, "kinetic_energy": "O 75%", "motion": "stretches Y–O"}, {"frequency_cm-1": 368, "symmetry": "Ag", "relative_intensity": null, "raman_active": true, "kinetic_energy": "O 95%", "motion": "turns TiO₂ groups"}, {"frequency_cm-1": 381, "symmetry": "Au (∥ b)", "relative_intensity": 95, "raman_active": false, "kinetic_energy": "O 89%", "motion": "stretches Y–O"}, {"frequency_cm-1": 410, "symmetry": "Bu (⊥ b)", "relative_intensity": 51, "raman_active": false, "kinetic_energy": "O 89%", "motion": "stretches Y–O"}, {"frequency_cm-1": 410, "symmetry": "Ag", "relative_intensity": null, "raman_active": true, "kinetic_energy": "O 93%", "motion": "stretches Y–O"}, {"frequency_cm-1": 415, "symmetry": "Bg", "relative_intensity": null, "raman_active": true, "kinetic_energy": "O 95%", "motion": "turns TiO₂ groups"}, {"frequency_cm-1": 454, "symmetry": "Au (∥ b)", "relative_intensity": 0, "raman_active": false, "kinetic_energy": "O 96%", "motion": "stretches Y–O"}, {"frequency_cm-1": 477, "symmetry": "Bu (⊥ b)", "relative_intensity": 71, "raman_active": false, "kinetic_energy": "O 89%", "motion": "stretches Y–O"}, {"frequency_cm-1": 503, "symmetry": "Bg", "relative_intensity": null, "raman_active": true, "kinetic_energy": "O 98%", "motion": "stretches Y–O"}, {"frequency_cm-1": 520, "symmetry": "Ag", "relative_intensity": null, "raman_active": true, "kinetic_energy": "O 97%", "motion": "stretches Y–O"}, {"frequency_cm-1": 574, "symmetry": "Bu (⊥ b)", "relative_intensity": 43, "raman_active": false, "kinetic_energy": "O 77%, Ti 21%", "motion": "stretches Ti–O antisymmetrically"}, {"frequency_cm-1": 622, "symmetry": "Ag", "relative_intensity": null, "raman_active": true, "kinetic_energy": "O 99%", "motion": "stretches Ti–O symmetrically"}]}}, "structure": {"cell": {"a": 15.686, "b": 3.719, "c": 9.623, "beta": 117.78}, "sites": [["Y", "4i", 0.2227, 0, 0.3284], ["Y", "4i", 0.4745, 0, 0.6688], ["Ti", "2a", 0, 0, 0], ["O", "4i", 0.0519, 0, 0.2223], ["O", "4i", 0.3173, 0, 0.59], ["Se", "4i", 0.1162, 0, 0.6332], ["Se", "4i", 0.3774, 0, 0.9837]], "relaxed_in": "r²SCAN", "starting_structure": "a guess, made by putting other elements into another crystal's structure, and relaxing or resizing it with learned potentials"}, "ground_state": {"method": "r²SCAN", "program": "dft", "energy_above_hull_meV_per_atom": 0, "magnetic_order": "none"}, "notes_on_the_results": {"notes": ["The mode at 120i cm⁻¹ would give the strongest line if its frequency were real. The second strongest line, at 381 cm⁻¹, is 95% as strong as the strongest, so a small error could make them change places. No line or strength counts as a value, since the structure is unstable.", "The Born charges, as means over directions and each element's atoms, are 4.03 for Y, 5.90 for Ti, −2.96 for O and −2.55 for Se. A line's dipole needn't follow from the mean Born charges, since their principal values run from 3.16 to 4.94 for Y, from 3.09 to 9.71 for Ti, from −4.40 to −1.87 for O and from −4.78 to −1.23 for Se.", "An imaginary frequency means that in r²SCAN the crystal would distort along that vibration. Moving the atoms along the vibration at 120i cm⁻¹ would lower the space group to C2.", "The remaining notes are on the crystal's structure and ground state.", "At its size, the gap in r²SCAN is typically 20 to 40% too narrow, by our tests, and can be under half the real one."]}, "run_times": {"this_property": ["r²SCAN DFPT Γ-point phonons, permittivity and Born charges with their ground state (13 atoms, 160 k-points, 810-point k-mesh for the density and further k-points of its own for the field's response): 7.6 min on 16 vCPUs (AMD EPYC)."]}}